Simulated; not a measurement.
{"formula": "LaAg3P2S8", "space_group": "C2/c", "property": "elastic stiffness", "method": {"name": "r²SCAN, from the stresses under strains of about 1% with the atoms relaxed, at 0 K", "program": "dft", "known_error": "In our tests of r²SCAN on semiconductors and insulators without moments, the bulk modulus was typically 6% from the measured one (167 crystals), and the shear modulus 4%, mostly too high (57)."}, "notes": ["The constants are the independent ones, in Voigt's notation, with x along a and y in the plane of a and b.", "The first three moduli are a polycrystal's, as Hill's means of Reuss's and Voigt's bounds, and they give the sound speeds and the Debye temperature. The hydrostatic bulk modulus is a single crystal's, in the limit of zero pressure. The minimum conductivity is Cahill's estimate of what vibrations alone would carry in the same solid fully disordered, at high temperature, and isn't the crystal's.", "An elastically stable crystal can still have unstable vibrations.", "The remaining notes are on the crystal's structure and ground state.", "r²SCAN puts Cu's and Ag's filled d levels too high, so such a compound's gap is typically 0.6 to 1.1 eV too narrow, and can close."], "values": {"bulk_modulus_GPa": 38.2, "shear_modulus_GPa": 11.2, "young_modulus_GPa": 30.7, "poisson_ratio": 0.37, "elastically_stable": true, "elastic_constants_GPa": {"C11": 46.2, "C12": 25.7, "C13": 33.0, "C22": 59.2, "C23": 34.5, "C33": 60.2, "C44": 14.5, "C55": 15.0, "C66": 9.0, "C15": -1.8, "C25": -4.4, "C35": 1.5, "C46": -6.2}, "density_g_per_cm3": 4.0, "hydrostatic_bulk_modulus_GPa": 37.4, "bulk_modulus_bounds_GPa": [37.4, 39.1], "shear_modulus_bounds_GPa": [9.9, 12.5], "universal_anisotropy_index": 1.4, "bulk_over_shear_modulus": 3.41, "young_moduli_along_x_y_z_GPa": [26.7, 36.3, 29.7], "linear_compressibilities_along_x_y_z_per_TPa": [14.3, 8.9, 3.58], "longitudinal_sound_speed_km_per_s": 3.65, "transverse_sound_speed_km_per_s": 1.68, "mean_sound_speed_km_per_s": 1.89, "debye_temperature_K": 197, "minimum_lattice_thermal_conductivity_W_per_m_K": 0.48}, "structure": {"cell": {"a": 16.995, "b": 9.477, "c": 9.63, "beta": 123.26}, "sites": [["Ag", "4e", 0, 0.0688, 0.25], ["Ag", "8f", 0.1488, 0.1105, 0.7663], ["La", "4e", 0, 0.4631, 0.25], ["P", "8f", 0.1003, 0.2504, 0.0679], ["S", "8f", 0.0402, 0.3131, 0.5756], ["S", "8f", 0.1256, 0.0516, 0.0173], ["S", "8f", 0.1391, 0.2494, 0.3094], ["S", "8f", 0.172, 0.3988, 0.0269]], "relaxed_in": "r²SCAN", "starting_structure": "a guess, made by putting other elements into another crystal's structure, and relaxing or resizing it with learned potentials"}, "ground_state": {"method": "r²SCAN", "program": "dft", "energy_above_hull_meV_per_atom": 12, "magnetic_order": "none"}, "run_times": {"this_property": ["r²SCAN relaxation in a fixed cell for the elastic constants, 9 runs (28 atoms, 3×3×3 k-mesh): from 20 s (5 steps) to 40 s (7 steps) on 16 vCPUs, summing to 4.2 min."]}}